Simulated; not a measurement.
{"formula": "MgV2O2F8", "space_group": "C2/m", "property": "effective masses", "method": {"name": "r²SCAN+rVV10 without spin–orbit coupling or phonons, as the bare bands' conductivity masses, averaged over each edge's carriers at 300 K", "program": "The DFT code and BoltzTraP2 26.3.1"}, "notes": ["The layers lie in the ab plane.", "A carrier's mass is the harmonic mean over directions.", "The distance to the next band is the least at one k-point, among the states within 0.1 eV of the edge.", "Values are capped at 50 mₑ. A heavier mass is only rough, and the interpolation's noise can make it far too light.", "Coordinates of k are in the reciprocal axes of the conventional cell.", "The remaining notes are on the crystal's structure and ground state.", "In our tests on thirteen oxides of pentavalent V, the gap in r²SCAN was from 13% narrower than the measured one to 30% wider, and more often wider."], "caution": "Some of these results are doubtful; see the notes after them.", "values": {"electron_mass_mₑ": 18, "electron_masses_by_direction_mₑ": {"along a": 8.8, "along b": 18, "normal to the ab plane": "over 50"}, "electron_mass_within_layers_mₑ": 12, "electron_density_of_states_mass_mₑ": 26, "effective_density_of_conduction_states_at_300_K_per_cm3": 3.3e+21, "conduction_bottom_at": "zone-boundary point k = (0, 0, 0.5)", "distance_to_the_next_conduction_band_eV": 0.0, "hole_mass_mₑ": 14, "hole_masses_by_direction_mₑ": {"along [101]": 5.9, "along b": 35, "at 9° from [10−1]": 48}, "hole_mass_within_layers_mₑ": 19, "hole_density_of_states_mass_mₑ": 18, "effective_density_of_valence_states_at_300_K_per_cm3": 1.9e+21, "valence_top_at": "near k = (0, 0.17, 0.5)", "distance_to_the_next_valence_band_eV": 0.0}, "structure": {"cell": {"a": 8.445, "b": 6.393, "c": 7.465, "beta": 117.15}, "sites": [["Mg", "2a", 0, 0, 0], ["V", "4i", 0.3114, 0, 0.7783], ["O", "4i", 0.2315, 0, 0.5455], ["F", "4i", 0.1139, 0, 0.8197], ["F", "4i", 0.452, 0, 0.138], ["F", "8j", 0.1686, 0.2191, 0.1657]], "relaxed_in": "r²SCAN+rVV10", "starting_structure": "a guess, made by putting other elements into another crystal's structure, and relaxing or resizing it with learned potentials"}, "ground_state": {"method": "r²SCAN+rVV10", "program": "dft", "energy_above_hull_meV_per_atom": 0, "magnetic_order": "none"}, "notes_on_the_results": {"notes": ["Electrons, whose edge lies at the zone-boundary point k = (0, 0, 0.5): 8.78 mₑ along a, 18.1 along b and 35000 normal to the ab plane, with a harmonic mean of 17.7. Within the layers the mass runs from 8.78 mₑ along a to 18.1 along b, with a harmonic mean of 11.8. Their density-of-states mass, with all bands and valleys, is 26.0 mₑ. Two bands meet at the edge.", "The valence band comes within 0.02 eV of its top at the zone-boundary point k = (0, 0, 0.5) too."], "on_the_method": {"known_error": "We have no test on bands as narrow as its electrons' and holes', whose masses depend strongly on the functional, and whose real carriers often hop as small polarons."}}, "run_times": {"this_property": ["r²SCAN+rVV10 single point with band energies, 4 runs (13 atoms, 60 k-points): from 6 s (bands at 84 k-points) to 18 s (bands at 320 k-points) on 16 vCPUs (AMD EPYC), summing to 51 s.", "r²SCAN+rVV10 single point with band energies (13 atoms, 60 k-points, bands at 2 k-points): 10 s on 4 vCPUs (AMD EPYC).", "BoltzTraP2, band interpolation and Boltzmann transport (13 atoms, 8 bands, 347 irreducible k-points): 7 s on 4 vCPUs (Intel Xeon).", "Together these used 15 vCPU-minutes."]}}